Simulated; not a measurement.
{"subject": "a clean grain boundary", "material": "WC (WC type)", "boundary": "(11-23) twin boundary", "method": "Plane-wave PAW DFT in our DFT code, at 0 K, without vibrations or spin–orbit coupling. The cell is a periodic bicrystal of 60 atoms, with two equivalent boundaries about 12 Å apart. r²SCAN relaxed its atoms (to 0.01 eV/Å, from a shaken start in place of the program's test for saddles) and its third vector, with the other two held at r²SCAN's bulk lattice. The boundary's energy is the bicrystal's excess over the perfect crystal, on the same k-points in the plane. The work of separation is the energy to part one boundary into two faces in the same repeat, so it has no plastic work and no larger reconstruction. The faces are as the cut leaves them, and may keep part of the boundary. r²SCAN relaxed the faces on a coarser mesh, and their energy is on the bicrystal's. The values in PBEsol and RPBE are single points on r²SCAN's structures, scaled evenly to each method's own bulk volume. The bicrystal's mesh has 126 k-points, a Gaussian smearing of 0.15 eV is extrapolated to none, and the smooth cutoff's middle is 450 eV in r²SCAN, 450 eV in PBEsol and 450 eV in RPBE. The search for lower electronic states was on for these energies.", "search": "Potentials only proposed the structures. 2,195 trials, many with annealing, varied the grains' slide and the boundary's number of atoms, in repeats of up to 2 coincidence cells, at the crystal's own composition. Most ran on the learned potential NEP89, and the learned potential PET-MAD ranked the best. The first two searches, which were independent, ended on the same energy. r²SCAN relaxed 4 candidates, and this is the lowest that ended soundly, or the simplest within 0.003 J/m² plus 0.7% of it. The cut is the weakest that the potential found among 41 flat and wavy ones, with the two weakest compared in r²SCAN.", "lab_check": "Our energies of conducting compounds' boundaries have no lab check, as we found no usable measurement.", "our_tests": "These are of samples from all our crystals. Of 62 boundaries searched again, about three times as long and from other seeds, 4 fell by 3 to 5% in energy and no other by over 1%. In 30, grains 1.7 times as thick changed the energy by 1.3% on average (at most 6.5%), and the excess volume by 0.03 Å (10% of its mean). Relaxing 13 again, with no symmetry and the program's own tolerances and test for saddles, left 12 within 0.5%, while one grain of the other transformed. On six, VASP's r²SCAN was within 3% of our DFT code's in the work of separation, and in the energy within 4%, or 0.003 J/m² for a twin of 0.02.", "doubts": ["Its work of separation is an upper bound, as a larger repeat or a further search may find a weaker cut."], "geometry": {"relation": "The upper grain is the lower one turned by 180° about the boundary's normal.", "disorientation_deg": 87, "lower_grain's_directions": {"x": "[1-100]", "y": "[11-2-2]"}, "r²SCAN_lattice_constants_A": [2.913, 2.913, 2.836], "in_series": ["twins by 180° on planes through [1-100], at 66° (twice the plane's angle to (0001))", "twins by 180° about the boundary's normal"]}, "boundary_energy_J_m2": {"r²SCAN": 4.073, "PBEsol": 4.058, "RPBE": 3.737}, "work_of_separation_J_m2": {"r²SCAN": 4.98, "PBEsol": 5.44, "RPBE": 4.23}, "agreement": "The methods agree on the sign of the boundary's energy, and span 8% of r²SCAN's value. The methods agree on the sign of the work of separation, and span 24% of r²SCAN's value.", "r²SCAN_plain_faces": {"about": "r²SCAN relaxed the perfect crystal's slab, 14 Å thick or more and in its smallest repeat, at the flat cut on this plane that the potential found weakest. Where the grains' planes differ, it's the mean of their two slabs. The work to those faces is the work of that cleaving less the boundary's energy.", "work_of_cleaving_the_perfect_crystal_J_m2": 9.04, "work_of_separation_to_those_faces_J_m2": 4.97}, "r²SCAN_form": {"about": "A bond joins unlike atoms within 2.75 Å, so any between like atoms go uncounted. An atom is disturbed if its nearest shells, of twelve or more atoms, lie, as a root mean square, over a tenth of the shortest bond from their places in either grain. A hole's radius is the distance from its middle to the nearest nucleus. Counts are for one boundary.", "excess_volume_A3_per_A2": 0.26, "repeat_in_coincidence_cells": 1, "repeat's_area_A2": 26.3, "the_boundary's_plane_is": "no mirror or glide plane", "disturbed_atoms_per_nm2": 45.7, "net_bonds_missing_per_nm2": 15.2, "bonds_cut_in_separation_per_nm2": 19.0, "shortest_distances_A": {"bicrystal": {"C–C": 1.57, "C–W": 1.99, "W–W": 2.65}, "bulk": {"C–C": 2.84, "C–W": 2.2, "W–W": 2.84}}, "roomiest_hole's_radius_A": {"bicrystal": 2.04, "bulk": 1.82}}, "r²SCAN_sites": {"about": "The 12 most disturbed of the boundary's unlike sites, and then the bulk's.", "columns": ["element", "height_over_the_boundary_A", "in_each_repeat", "bonds", "shortest_bond_A", "mean_bond_A", "voronoi_volume_A3", "bader_charge_e"], "rows": [["W", -0.34, 1, 5, 1.99, 2.13, 11.3, 1.36], ["C", -0.51, 1, 6, 2.2, 2.25, 11.5, -1.48], ["W", 0.83, 1, 5, 2.17, 2.2, 11.7, 1.27], ["C", 0.17, 1, 5, 2.11, 2.26, 10.1, -1.16], ["W", -1.09, 1, 5, 2.13, 2.2, 11.7, 1.19], ["C", 1.4, 1, 5, 1.99, 2.12, 11.0, -1.48], ["C", -1.37, 1, 5, 2.15, 2.21, 9.5, -1.14], ["W", 1.54, 1, 6, 2.17, 2.23, 10.9, 1.49], ["W", -1.8, 1, 5, 2.15, 2.21, 11.7, 1.23], ["C", 2.11, 1, 5, 2.11, 2.15, 11.5, -1.39], ["W", 2.4, 1, 6, 2.14, 2.23, 10.9, 1.48], ["C", -2.24, 1, 6, 2.12, 2.18, 10.3, -1.51], ["W", "bulk", null, 6, 2.2, 2.2, 10.4, 1.49], ["C", "bulk", null, 6, 2.2, 2.2, 10.4, -1.49]]}, "r²SCAN_other_forms": [{"repeat_in_coincidence_cells": 1, "boundary_energy_J_m2": 4.266, "excess_volume_A3_per_A2": 0.34}, {"repeat_in_coincidence_cells": 1, "boundary_energy_J_m2": 4.365, "excess_volume_A3_per_A2": 0.34}], "r²SCAN_structure": {"about": "The relaxed bicrystal, in Cartesian Å. One boundary lies at z = 12.16, and the other at about 0.", "cell": [[5.045, 0.0, 0.0], [-2.522, 5.209, 0.0], [0.0, 0.0, 24.311]], "atoms": ["C 1.15 2.44 0.17", "W 2.10 0.58 0.83", "C -1.28 3.81 1.40", "W -0.46 1.77 1.54", "C 1.17 5.08 2.11", "W 2.01 3.10 2.40", "C 1.17 1.10 2.79", "W -0.49 4.30 3.21", "C 3.70 2.31 3.60", "W 4.54 0.34 3.99", "C 1.19 3.53 4.39", "W 2.02 1.56 4.78", "C -1.34 4.76 5.19", "W -0.51 2.77 5.58", "C 3.70 0.78 5.98", "W 2.02 4.00 6.37", "C 1.18 2.00 6.78", "W 2.02 0.01 7.16", "C -1.34 3.22 7.57", "W -0.51 1.23 7.96", "C 1.18 4.44 8.38", "W 2.02 2.46 8.74", "C 1.18 0.44 9.14", "W -0.51 3.68 9.56", "C 3.66 1.65 9.91", "W 2.05 4.91 10.36", "C 1.21 2.98 10.79", "W 1.94 0.95 11.06", "C -1.25 4.13 11.64", "W -0.54 2.05 11.81", "C 1.37 2.77 12.33", "W 0.42 4.63 12.98", "C 3.80 1.40 13.56", "W 2.99 3.44 13.70", "C 1.35 0.13 14.27", "W 0.51 2.11 14.55", "C 1.35 4.11 14.95", "W 3.01 0.91 15.37", "C -1.17 2.90 15.76", "W -2.02 4.87 16.15", "C 1.33 1.67 16.55", "W 0.51 3.65 16.94", "C 3.87 0.45 17.35", "W 3.03 2.44 17.74", "C -1.18 4.43 18.14", "W 0.50 1.21 18.53", "C 1.34 3.21 18.93", "W 0.50 5.20 19.32", "C 3.87 1.99 19.73", "W 3.03 3.98 20.11", "C 1.35 0.76 20.53", "W 0.51 2.75 20.90", "C 1.34 4.77 21.30", "W 3.03 1.53 21.71", "C -1.14 3.56 22.07", "W 0.47 0.30 22.51", "C 1.31 2.23 22.94", "W 0.58 4.26 23.22", "C 3.78 1.08 23.80", "W 3.06 3.16 23.97"]}, "notes_on_the_results": {"doubts": ["In r²SCAN the cleaved cell is spin-polarised."]}, "run_times": ["search for the boundary's low forms, on the learned potential NEP89 (in LAMMPS) and the learned potential PET-MAD, 2 runs: 782 to 822 s each on 16 vCPUs (AMD EPYC, Intel Xeon).", "r²SCAN relaxation of the bulk, in our DFT code (2 atoms): 23 s on 16 vCPUs (AMD EPYC).", "r²SCAN relaxation of one form of the boundary, with single points of it and of the perfect crystal, in our DFT code, 4 runs (60 to 120 atoms): 267 to 381 s each on 16 vCPUs (AMD EPYC, AMD EPYC 9755, Intel Xeon).", "r²SCAN single points of the bicrystal and the perfect crystal, in our DFT code, 3 runs (60 to 64 atoms): 507 to 739 s each on 16 vCPUs (AMD EPYC, Intel Xeon 6975P-C).", "search for the weakest cut, on the learned potential PET-MAD (60 atoms): 73 s on 16 vCPUs (AMD EPYC).", "r²SCAN relaxation and single point of the cleaved cell, in our DFT code, 3 runs (36 to 60 atoms): 265 to 1,880 s each on 16 vCPUs (AMD EPYC, Intel Xeon).", "PBEsol relaxation of the bulk, in our DFT code (2 atoms): 26 s on 16 vCPUs (AMD EPYC).", "PBEsol single points of the bicrystal and the perfect crystal, in our DFT code (60 atoms): 312 s on 16 vCPUs (AMD EPYC 9755).", "PBEsol single point of the cleaved cell, in our DFT code (60 atoms): 421 s on 16 vCPUs (Intel Xeon).", "RPBE relaxation of the bulk, in our DFT code (2 atoms): 22 s on 16 vCPUs (AMD EPYC).", "RPBE single points of the bicrystal and the perfect crystal, in our DFT code (60 atoms): 527 s on 16 vCPUs (Intel Xeon).", "RPBE single point of the cleaved cell, in our DFT code (60 atoms): 532 s on 16 vCPUs (Intel Xeon).", "search for the perfect crystal's weakest flat cut, on the learned potential PET-MAD (36 atoms): 31 s on 8 vCPUs (AMD EPYC)."]}